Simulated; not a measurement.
{"property": "nucleation of a metal on a surface: a small cluster, flat against heaped", "metal": "Ag", "atoms": 2, "substrate": "bare Si(100), with buckled dimers (p(2×2))", "series": ["Ag clusters on bare Si(100), with buckled dimers (p(2×2)), by the number of atoms", "Clusters of 2 atoms on bare Si(100), with buckled dimers (p(2×2)), by the metal", "Clusters of 2 Ag atoms, by the substrate"], "slab": "The slab was cut from the bulk crystal, with 7 atomic layers and an H-capped back. The lowest 2 layers and their H are held. Its cell has 72 atoms. The p(2×2) buckling stands in for the real face's closely related c(4×2).", "method": "Plane-wave PAW DFT, with a dipole correction, a 2×2 k-mesh shifted off Γ and 0.03 eV of Gaussian smearing, from which the energies are extrapolated to none. r²SCAN+rVV10 (cutoff 510 eV) chose the structures. PBEsol (510 eV) and rev-vdW-DF2 (510 eV) relaxed those again wherever they give a value, with no wider search. All are on r²SCAN+rVV10's lattice. HSE06+D3(BJ) (510 eV) gives single points on r²SCAN+rVV10's structures. In the DFT code each final energy had a search for lower electronic states with collinear spins, which doesn't try every magnetic order. There is no spin–orbit, zero-point or thermal term, and no vibrations were calculated. The free atom is in each method's lowest state, which needn't be the real atom's.", "search": "The learned potentials PET-MAD-S v1.6.0 and PET-OMat-S v1.0.0 (with D3) and a third one relaxed 350 random, grown and altered starts, and any that split or came within 4.3 Å of its periodic image was dropped. r²SCAN+rVV10 at 450 eV on a 1×1 k-mesh shifted off Γ began to relax 10 of their low structures, and went on with 5, of which 2 had the full settings. A potential also chose some of the relaxations' steps, but every structure here ends on DFT's own forces (at most 0.06 eV/Å, or 0.08 in the other relaxed methods). In PBEsol the lone adatom is a lower one, at another site or spin than the one that is printed, from a separate search for its diffusion in the same cell. The clusters had no such search, so that is left out of the agreement on the binding's sign.", "definitions": "A cluster is heaped if an atom sits on top of others, or stands over 1.2 Å above one and clearly further from the slab, so an upright one counts. Any other is called flat, and can be tilted, puckered or even three-dimensional. Either may be a saddle. One under which a bond of the slab has parted counts apart, as reacted. Reactions, alloying and defects weren't searched for. But for their difference, the energies are of the lower of flat and heaped, and a positive binding is a gain.", "known_errors": "This method missed our own marks against measurements. In r²SCAN+rVV10, dimers' binding on metals had a median error of 47% (0.09 eV; always guessing the measured median gives 34%), too strong in 6 of 14, with the right sign in 10 of 11 changes over 0.1 eV. Lone atoms' binding, nearly all on metals, had a median error of 26% (0.53 eV; always guessing the measured median gives 15%), too strong in 21 of 26, with the right sign in 48 of 62 changes over 0.1 eV. Whether the flat cluster of six is the lower gave the observed wetting in 50 of 59 pairs, and wrongly said 'wets' in 9 and 'does not wet' in 0, while guessing that metals alone are wetted gets 50. No nitride, silica or passivated face was among these. A search of twice the effort from another seed, on 25 random pairs of this sort, ended over 0.1 eV lower for 8 of 129 structures and as much higher for 1 (by at most 1.2 eV, or 11% of that one's binding against free atoms). It found 6 forms that the first hadn't, and missed 3. With a denser mesh (and a metal one layer thicker) or a wider sheet, the binding per atom of 12 clusters of four against free atoms moved by at most 0.09 eV (2%). Heaped less flat moved by at most 0.11 eV (10% of its mean size), but for one case whose new search missed the lowest heap, by 2.0 eV.", "doubts": ["Some of these results are doubtful; see the notes after them."], "energies_eV": {"binding per atom, against lone adatoms": {"r²SCAN+rVV10": 0.09, "PBEsol": 0.03, "rev-vdW-DF2": 0.09, "HSE06+D3(BJ)": 0.07}, "binding of the last atom, against a lone adatom": {"r²SCAN+rVV10": 0.19, "PBEsol": 0.06, "rev-vdW-DF2": 0.17, "HSE06+D3(BJ)": 0.15}, "energy per atom over the bulk metal": {"r²SCAN+rVV10": 0.29, "PBEsol": 0.38, "rev-vdW-DF2": 0.29}, "binding per atom, against free atoms": {"r²SCAN+rVV10": 2.88, "PBEsol": 2.7, "rev-vdW-DF2": 2.48, "HSE06+D3(BJ)": 2.62}}, "agreement_on_the_sign": {"binding per atom, against lone adatoms": "all 3 methods agree"}, "forms_not_found": {"heaped": "Of the heaped structures that r²SCAN+rVV10 followed, 2 became flat."}, "structures_in_r²SCAN+rVV10": {"surface_cell_ang": [[10.87, 0.0], [0.0, 10.87]], "flat": {"shape": "a line", "raised_atoms": 0, "distances_between_neighbours_ang": [3.11], "each_atom's_nearest_in_the_slab_ang": ["Si 2.52, Si 2.56", "Si 2.52, Si 2.56"], "heights_over_the_clean_slab's_highest_atom_but_H_ang": [0.8, 0.8], "largest_move_of_a_slab_atom_but_H_ang": 0.81, "atoms'_Hirshfeld_moments_muB": [0.0, 0.0], "moment_of_the_cell_muB": 0.0, "highest_filled_and_lowest_empty_level_on_the_mesh_from_the_vacuum_eV": [-4.91, -4.42], "binding_within_the_cluster_lifted_off_and_frozen_eV": 1.19, "binding_of_that_frozen_cluster_to_the_slab_eV": 4.57, "distance_to_its_periodic_image_ang": 8.9, "atoms_from_its_middle_ang": ["Ag -1.12 -1.08 0.00", "Ag 1.12 1.08 0.00"], "nearest_slab_atoms_ang": ["Si 2.97 -0.33 -0.96", "Si -2.97 0.33 -0.96", "Si -0.33 2.97 -0.94", "Si 0.33 -2.97 -0.94"]}}, "states_in_HSE06+D3(BJ)": {"flat": {"moment_of_the_cell_muB": 0.0, "highest_filled_and_lowest_empty_level_on_the_mesh_from_the_vacuum_eV": [-4.99, -4.19]}, "clean slab": {"band_edges_from_the_vacuum_on_a_2x2_mesh_through_Gamma_eV": [-5.52, -4.79]}}, "lone_adatom": {"binding_against_the_free_atom_eV": {"r²SCAN+rVV10": 2.79, "PBEsol": 2.67, "rev-vdW-DF2": 2.39, "HSE06+D3(BJ)": 2.55}, "in_r²SCAN+rVV10": {"each_atom's_nearest_in_the_slab_ang": ["Si 2.49, Si 2.54"], "heights_over_the_clean_slab's_highest_atom_but_H_ang": [0.83], "largest_move_of_a_slab_atom_but_H_ang": 0.84, "bader_charge_e": 0.03, "atoms'_Hirshfeld_moments_muB": [0.0], "moment_of_the_cell_muB": 1.0, "highest_filled_and_lowest_empty_level_on_the_mesh_from_the_vacuum_eV": [-5.07, -4.59]}}, "free_atom's_unpaired_electrons": {"r²SCAN+rVV10": 1.0, "PBEsol": 1.0, "rev-vdW-DF2": 1.0, "HSE06+D3(BJ)": 1.0}, "bulk_metal_cohesive_energy_eV": {"r²SCAN+rVV10": 3.17, "PBEsol": 3.09, "rev-vdW-DF2": 2.77}, "clean_slab_in_r²SCAN+rVV10": {"band_edges_from_the_vacuum_on_a_2x2_mesh_through_Gamma_eV": [-5.36, -4.98]}, "notes_on_the_results": {"doubts": ["Under the lone adatom, a slab atom over 4.5 Å away moved by 0.5 Å, so its energy may include a change of the surface itself.", "Under the flat cluster, a slab atom over 4.5 Å away moved by 0.4 Å, so its energy may include a change of the surface itself.", "The program questioned the state or energy of the lone adatom in HSE06+D3(BJ) (dispersion_reference_change) and the clean slab in HSE06+D3(BJ) (dispersion_reference_change)."]}, "run_times": ["relaxations with a learned potential, and not DFT, 5 runs (73 to 74 atoms): 1 to 10 s each on one shared H100.", "search for a cluster's structures on the learned potential PET-MAD-S v1.6.0, 2 runs (73 to 74 atoms): 163 to 277 s each on 8 vCPUs (AMD EPYC).", "search for a cluster's structures on the learned potential PET-OMat-S v1.0.0, 2 runs (73 to 74 atoms): 80 to 216 s each on 8 vCPUs (AMD EPYC, Intel Xeon).", "r²SCAN+rVV10 points of a first look at a cluster, in the DFT code, 9 runs (73 to 74 atoms): 56 to 193 s each on 8 vCPUs (AMD EPYC, AMD EPYC 9755, Intel Xeon).", "r²SCAN+rVV10 points of a first look at a cluster (first steps chosen on PET-MAD-S v1.6.0, corrected to them), in the DFT code, 4 runs (73 to 74 atoms): 81 to 135 s each on 8 vCPUs (AMD EPYC, AMD EPYC 9755, Intel Xeon).", "r²SCAN+rVV10 points of a first look at a cluster (first steps chosen on PET-OMat-S v1.0.0, corrected to them), in the DFT code, 5 runs (73 to 74 atoms): 79 to 145 s each on 8 vCPUs (AMD EPYC 9755, Intel Xeon).", "r²SCAN+rVV10 points that relax a cluster (first steps chosen on PET-MAD-S v1.6.0, corrected to them), in the DFT code, 3 runs (73 to 74 atoms): 100 to 523 s each on 8 vCPUs (AMD EPYC, AMD EPYC 9755, Intel Xeon).", "r²SCAN+rVV10 points that relax a cluster (first steps chosen on PET-OMat-S v1.0.0, corrected to them), in the DFT code, 2 runs (73 to 74 atoms): 118 to 238 s each on 8 vCPUs (AMD EPYC, AMD EPYC 9755).", "r²SCAN+rVV10 points that relax a cluster, in the DFT code (74 atoms): 24 s on 8 vCPUs (AMD EPYC 9755).", "r²SCAN+rVV10 points that relax a cluster, with the search for lower states (first steps chosen on PET-MAD-S v1.6.0, corrected to them), in the DFT code, 3 runs (73 to 74 atoms): 313 to 355 s each on 16 vCPUs (AMD EPYC, Intel Xeon).", "PBEsol points that relax a cluster, with the search for lower states (first steps chosen on PET-MAD-S v1.6.0, corrected to them), in the DFT code, 2 runs (73 to 74 atoms): 136 to 156 s each on 16 vCPUs (Intel Xeon).", "rev-vdW-DF2 points that relax a cluster, with the search for lower states (first steps chosen on PET-MAD-S v1.6.0, corrected to them), in the DFT code, 2 runs (73 to 74 atoms): 176 to 831 s each on 16 vCPUs (AMD EPYC 9755, Intel Xeon).", "HSE06+D3(BJ) single point of a cluster on its slab, with the search for lower states, in the DFT code (74 atoms): 33 s on one H100.", "r²SCAN+rVV10 single points of a cluster lifted off its slab, with the search for lower states, in the DFT code (2 atoms): 62 s on 8 vCPUs (Intel Xeon).", "r²SCAN+rVV10 relaxation of a clean slab (72 atoms): 71 s on 16 vCPUs (AMD EPYC).", "test of whether clusters break a slab's bonds, on the learned potential PET-MAD-S v1.6.0 (76 atoms): 92 s on 4 vCPUs (Intel Xeon).", "test of whether clusters break a slab's bonds, on the learned potential PET-OMat-S v1.0.0 (76 atoms): 58 s on 4 vCPUs (Intel Xeon).", "drawing of a cluster's random starts, 14 runs (73 to 78 atoms): 2 to 6 s each on 4 vCPUs (AMD EPYC, Intel Xeon).", "PBEsol relaxation of a clean slab, 2 runs (72 atoms): 16 to 53 s each on 16 vCPUs (AMD EPYC).", "rev-vdW-DF2 relaxation of a clean slab, 2 runs (72 atoms): 32 to 65 s each on 16 vCPUs (AMD EPYC).", "HSE06+D3(BJ) single point of a cluster on its slab, with the search for lower states, in the DFT code (73 atoms): 790 s on 32 vCPUs (AMD EPYC 9755).", "r²SCAN+rVV10 single point of a clean slab, with the search for lower states, in the DFT code (72 atoms): 67 s on 16 vCPUs (AMD EPYC).", "r²SCAN+rVV10 states of a free atom in the DFT code (1 atoms): 31 s on 8 vCPUs (AMD EPYC).", "r²SCAN+rVV10 relaxation of a bulk metal in the DFT code (1 atoms): 9 s on 8 vCPUs (AMD EPYC).", "r²SCAN+rVV10 single point of a clean slab, for its band edges, in the DFT code (72 atoms): 10 s on one H200.", "PBEsol single point of a clean slab, with the search for lower states, in the DFT code (72 atoms): 50 s on 16 vCPUs (AMD EPYC).", "PBEsol states of a free atom in the DFT code (1 atoms): 12 s on 8 vCPUs (AMD EPYC).", "PBEsol relaxation of a bulk metal in the DFT code (1 atoms): 8 s on 8 vCPUs (AMD EPYC).", "rev-vdW-DF2 single point of a clean slab, with the search for lower states, in the DFT code (72 atoms): 58 s on 16 vCPUs (AMD EPYC).", "rev-vdW-DF2 states of a free atom in the DFT code (1 atoms): 23 s on 8 vCPUs (AMD EPYC).", "rev-vdW-DF2 relaxation of a bulk metal in the DFT code (1 atoms): 9 s on 8 vCPUs (AMD EPYC).", "HSE06+D3(BJ) single point of a clean slab, with the search for lower states, in the DFT code (72 atoms): 29 s on one H100.", "HSE06+D3(BJ) states of a free atom in the DFT code (1 atoms): 24 s on 8 vCPUs (AMD EPYC).", "HSE06+D3(BJ) single point of a clean slab, for its band edges, in the DFT code (72 atoms): 12 s on one H200."]}